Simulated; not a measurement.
{"material": "amorphous Mg₃₈Si₃₄Al₁₄La₁₄ oxide", "family": "silicate, aluminate and oxynitride glasses", "design": {"Al": 14, "Mg": 38, "Sr": 0, "La": 14, "Y": 0, "Sc": 0, "Ta": 0, "Ti": 0, "nitrogen": 0}, "nominal_atomic_percent": {"Mg": 15.32, "Si": 13.71, "Al": 5.64, "La": 5.64, "O": 59.68}, "method": "One small cell of this glass, which a learned potential quenched from the melt. r²SCAN in the DFT code relaxed the atoms without spin, in a cell whose volume the potential had set, and HSE06 was run on the result. A gap lies between a cell's highest filled and lowest empty levels at Γ, so tail and defect states count. The formation energy is from the elements' crystals and O₂ and N₂ molecules, with no correction. The quench is many orders of magnitude faster than any real melt's, and the glass has no hydrogen or pores, so a deposited film may be denser or lighter. This composition may crystallise or unmix when it is really melted.", "check_against_measurements": "None of these values has been checked against measurements.", "atoms_in_the_cell": {"Al": 4, "La": 4, "Mg": 12, "O": 46, "Si": 11}, "shows_crystalline_order": false, "formation_energy_ev_per_atom": -3.097, "r2scan_gap_ev": 4.329, "hse06_gap_ev": 5.481, "relaxation": {"converged": true, "steps": 7, "energy_change_ev": -0.072, "largest_force_left_ev_per_angstrom": 0.038}, "structure_from_the_learned_potential": {"cubic_cell_side_angstrom": 9.982, "positions_angstrom": {"Al": [[3.751, 7.491, 4.688], [2.514, 5.505, 7.952], [7.909, 3.647, 1.746], [1.314, 2.871, 9.546]], "La": [[9.418, 0.853, 6.184], [6.043, 5.644, 9.037], [2.889, 2.367, 4.323], [5.784, 1.195, 9.521]], "Mg": [[6.769, 2.923, 5.888], [8.167, 7.943, 4.413], [0.709, 8.795, 8.357], [8.314, 5.362, 6.415], [9.829, 1.048, 2.257], [5.739, 9.791, 6.187], [9.566, 5.859, 9.116], [2.598, 0.97, 1.175], [4.108, 8.304, 7.981], [0.827, 5.871, 3.591], [2.545, 6.114, 0.595], [5.379, 6.232, 2.691]], "O": [[8.573, 9.74, 3.719], [4.294, 9.796, 0.894], [8.797, 9.473, 8.303], [5.214, 3.532, 9.781], [9.501, 6.584, 5.123], [3.923, 2.583, 1.945], [0.006, 2.344, 8.423], [6.287, 4.97, 6.507], [3.291, 0.357, 3.225], [7.907, 2.738, 0.152], [7.498, 8.731, 6.124], [7.326, 6.655, 3.198], [1.629, 4.647, 9.281], [4.027, 5.258, 1.51], [0.523, 8.74, 6.333], [6.012, 9.977, 2.837], [2.535, 9.453, 8.236], [1.242, 4.198, 4.472], [4.362, 8.401, 6.01], [2.732, 1.903, 9.06], [4.328, 7.961, 3.054], [3.63, 6.574, 8.845], [8.056, 6.89, 7.991], [6.329, 7.037, 0.883], [8.901, 7.893, 1.544], [0.744, 7.411, 9.71], [7.423, 2.071, 7.641], [9.196, 4.159, 2.899], [2.027, 7.107, 4.809], [6.212, 4.143, 2.137], [2.075, 1.447, 6.422], [4.572, 0.944, 7.451], [8.703, 3.537, 5.454], [3.599, 4.792, 6.815], [4.931, 3.312, 5.116], [6.128, 8.812, 8.312], [0.97, 9.529, 1.437], [1.03, 2.235, 1.157], [8.307, 5.399, 0.83], [7.852, 1.905, 2.528], [0.306, 1.869, 4.086], [6.822, 1.171, 5.035], [1.109, 6.323, 7.238], [4.589, 5.913, 4.583], [1.369, 6.847, 2.049], [8.47, 4.47, 8.198]], "Si": [[8.466, 2.902, 8.609], [4.822, 4.802, 5.753], [7.748, 6.742, 1.627], [2.936, 0.97, 7.709], [7.285, 0.746, 3.524], [4.478, 9.499, 2.497], [9.791, 3.435, 4.223], [4.773, 3.808, 1.372], [7.652, 8.459, 7.747], [0.528, 7.997, 1.254], [0.832, 7.231, 5.907]]}}, "structure_relaxed_by_dft": {"cubic_cell_side_angstrom": 9.982, "positions_angstrom": {"Al": [[3.771, 7.489, 4.704], [2.532, 5.508, 7.959], [7.896, 3.661, 1.755], [1.319, 2.868, 9.572]], "La": [[9.407, 0.838, 6.175], [6.096, 5.653, 9.012], [2.887, 2.355, 4.303], [5.715, 1.263, 9.553]], "Mg": [[6.761, 2.919, 5.882], [8.16, 7.942, 4.409], [0.72, 8.777, 8.344], [8.341, 5.341, 6.406], [9.825, 1.028, 2.276], [5.751, 9.781, 6.218], [9.597, 5.844, 9.116], [2.583, 0.949, 1.168], [4.111, 8.338, 8.021], [0.828, 5.845, 3.587], [2.538, 6.126, 0.605], [5.373, 6.21, 2.683]], "O": [[8.556, 9.737, 3.703], [4.266, 9.762, 0.886], [8.825, 9.469, 8.302], [5.16, 3.598, 9.759], [9.513, 6.585, 5.119], [4.005, 2.511, 1.89], [9.979, 2.329, 8.467], [6.315, 4.96, 6.477], [3.283, 0.343, 3.221], [7.869, 2.769, 0.146], [7.538, 8.755, 6.123], [7.325, 6.664, 3.188], [1.62, 4.647, 9.287], [3.956, 5.224, 1.58], [0.549, 8.732, 6.331], [6.006, 9.972, 2.821], [2.524, 9.473, 8.241], [1.236, 4.177, 4.469], [4.377, 8.39, 6.037], [2.739, 1.904, 9.08], [4.34, 7.961, 3.065], [3.618, 6.587, 8.876], [8.078, 6.902, 7.984], [6.31, 7.017, 0.886], [8.874, 7.912, 1.522], [0.739, 7.406, 9.704], [7.435, 2.079, 7.638], [9.194, 4.166, 2.907], [2.047, 7.073, 4.818], [6.202, 4.181, 2.104], [2.067, 1.462, 6.435], [4.566, 0.948, 7.464], [8.71, 3.514, 5.454], [3.631, 4.839, 6.814], [4.921, 3.31, 5.115], [6.154, 8.823, 8.287], [0.951, 9.529, 1.408], [1.046, 2.251, 1.194], [8.314, 5.417, 0.818], [7.854, 1.911, 2.538], [0.285, 1.855, 4.088], [6.806, 1.163, 5.024], [1.117, 6.323, 7.239], [4.611, 5.91, 4.579], [1.325, 6.851, 2.05], [8.497, 4.466, 8.196]], "Si": [[8.464, 2.902, 8.618], [4.84, 4.8, 5.745], [7.735, 6.751, 1.617], [2.929, 0.986, 7.716], [7.272, 0.748, 3.51], [4.468, 9.493, 2.487], [9.791, 3.421, 4.218], [4.759, 3.821, 1.373], [7.675, 8.471, 7.744], [0.502, 7.999, 1.235], [0.849, 7.224, 5.902]]}}, "run_times": ["a learned potential's quench at 7 K/ps in LAMMPS, 4 melts to a run, 4 runs (399 to 404 atoms): 2,937 to 3,456 s each on 4 vCPUs (AMD EPYC).", "a learned potential's quench of 6 small cells in LAMMPS (82 atoms): 205 s on 4 vCPUs (AMD EPYC).", "r²SCAN relaxation, 6 runs (77 to 82 atoms): 44 to 59 s each on 16 vCPUs (Intel Xeon).", "r²SCAN single point, 6 runs (77 to 82 atoms): 8 to 14 s each on 16 vCPUs (Intel Xeon).", "HSE06 single point, 6 runs (77 to 82 atoms): 23 to 39 s each on 16 vCPUs (Intel Xeon)."]}